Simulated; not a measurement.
{"property": "how strain changes a point defect's energies", "host": "polar Hf0.5Zr0.5O2 with its cations ordered", "formula": "HfZrO4", "defect": "La on a site of Zr paired with Sc on a site of Hf", "symbol": "La_Zr–Sc_Hf", "method": "Plane-wave PAW DFT, in a supercell of 144 sites with one k-point away from Γ, Gaussian smearing of 0.01 eV and no symmetry, at 0 K and without vibrations, dispersion or spin–orbit coupling. Each charge starts from its own lowest site, structure and spin, which a search of many sites, rebonded shapes and random moves had found in r²SCAN and HSE06, without strain and with an older build. HSE06 relaxed the atoms to 0.005 eV/Å without strain, and to 0.01 at each strain of the series. DD-r²SCAN and r²SCAN each moved the atoms again, without strain. Each method has its own lattice and elastic constants, and its cutoff's middle is 510 eV in HSE06, 570 eV in DD-r²SCAN and 570 eV in r²SCAN. DD-r²SCAN is a dielectric-dependent global hybrid on r²SCAN, whose 20.5% of exact exchange is the inverse of r²SCAN's optical permittivity. Each relaxed cell was searched for lower electronic states. A strained one starts from the unstrained structure and magnetic order, so another form may come lower under strain. Dipoles come from the stress less the perfect supercell's, averaged over the defect's own symmetry. Charged formation energies have Kumagai and Oba's correction, with r²SCAN's static permittivity and its slope in the strain. Their dipoles take the band edge's own slope, in place of the program's estimated offset.", "known_error": "Against measurements, and as a share of their mean size, HSE06 missed the volumes of 12 dopants in Si, Ge, GaAs and diamond by 20% on average, the pressure shifts of 16 levels in Si, Ge, GaAs and InP by 19%, and the traceless dipoles of 6 defects in Si and diamond by 26%, with every clear sign right. Most of those levels' shifts are largely the band's own. No other host was checked, and so no oxide or nitride.", "definitions": "Strain and stress are positive in tension. The conventional cell's a lies along x and its b in the plane of x and y, and tensors are listed as xx, yy, zz, yz, xz and xy. The elastic dipole is minus the formation energy's slope in the strain, with the atoms' chemical potentials fixed. The relaxation volume is that energy's slope in the pressure, where 1 Å³ is 6.24 meV/GPa. It's the crystal's change of volume at a fixed number of sites. An atom's listed neighbours are only its nearest, and may leave out bonds that are over about a tenth longer. A charged defect's values depend on where its electrons go, and have the Fermi level tied to the valence band's top unless they name the conduction band. Where a strain splits either edge, dipoles and slopes take its mean, while the series takes the highest valence state and the lowest conduction one. Under biaxial strain the crystal is a film on the named plane with a free face, and under uniaxial stress a bar along the named direction with free sides, both by linear elasticity. The values hold only for the printed form and its copies under the host's symmetry. Any form on an unlike site or along an unlike bond wasn't strained, though it can lie close in energy and have slopes of the other sign.", "notes": ["At the charge -2: In the search this pair lay above its separated parts at every Fermi level, so it isn't bound, and would last only while they can't move.", "By the search it can also take the charge +1 and +2, at which it wasn't strained."], "host_crystal": {"space_group": "Pc", "a_b_c_Å": {"HSE06": [5.256, 5.046, 5.072], "DD-r²SCAN": [5.242, 5.034, 5.059], "r²SCAN": [5.265, 5.051, 5.078]}, "β_in_HSE06_degrees": 90.2, "volume_per_atom_Å3": {"HSE06": 11.21, "DD-r²SCAN": 11.13, "r²SCAN": 11.25}, "bulk_modulus_GPa": {"HSE06": 215, "DD-r²SCAN": 227, "r²SCAN": 214}, "elastic_constants_in_HSE06_GPa": {"C11": 370, "C12": 141, "C13": 105, "C22": 415, "C23": 132, "C25": 3, "C33": 406, "C35": 3, "C44": 95, "C46": -2, "C55": 88, "C66": 130}, "band_gap_eV": {"HSE06": 5.63, "DD-r²SCAN": 6.36, "r²SCAN": 4.47}, "gap_under_pressure_meV_per_GPa": {"HSE06": 10.9, "DD-r²SCAN": 13.5, "r²SCAN": 13.0}, "dipole_to_add_per_unit_charge_for_the_conduction_band_in_HSE06_eV": [-0.3, 3.6, 4.3, 0.0, 0.6, 0.0]}, "states": [{"charge": 0, "net_spin_μB": 0, "structure_in_HSE06": {"point_group_within_0.1_Å": "1", "in_words": "One La has 7 O at 2.31 to 2.56 Å and 1 O at 2.82 Å, and lies 0.25 Å from a site of Zr, which in the perfect crystal has 7 neighbours at a mean 2.16 Å. One Sc has 7 O at 2.00 to 2.30 Å, and lies 0.24 Å from a site of Hf, which in the perfect crystal has 7 neighbours at a mean 2.15 Å. The host's other largest moves are O by 0.79 Å, Zr by 0.43 Å and O by 0.34 Å.", "nearest_atoms_Å": ["La -0.05 1.27 1.37", "Sc 0.05 -1.26 -1.38", "O -0.74 0.50 -1.86", "O 1.24 -2.64 -2.41", "O -1.47 -2.24 -2.49", "O 0.91 -0.96 0.55", "O -1.26 -2.25 0.06", "O 1.85 -0.15 -1.96", "O 1.31 -2.31 0.23", "O 1.29 2.58 2.71", "O -2.04 0.38 0.56", "O -0.83 0.39 3.42", "O 1.49 2.57 0.02", "O -1.31 2.89 0.05", "O -1.45 2.84 2.69", "O 1.73 -0.07 3.11", "Zr 2.76 -1.09 1.63", "O 4.31 0.27 2.98"]}, "Bader_charges_and_volumes_in_HSE06": "La +2.21 e and 16.7 Å³; Sc +2.16 e and 8.2 Å³; the perfect host's Hf +2.78 e and 9.7 Å³; the perfect host's O -1.38 e and 11.9 Å³; the perfect host's Zr +2.74 e and 9.8 Å³", "elastic_dipole_eV": {"HSE06": [15.6, 15.8, 21.5, -2.7, -1.3, 2.6], "DD-r²SCAN": [16.3, 16.3, 21.6, -2.8, -1.2, 2.6], "r²SCAN": [15.5, 15.7, 20.9, -2.6, -1.2, 2.6]}, "relaxation_volume_Å3": {"HSE06": 13.2, "DD-r²SCAN": 12.8, "r²SCAN": 13.0}, "slopes_of_the_formation_energy": {"meV_per_%_of_biaxial_strain": {"(0 0 1)": {"HSE06": -189, "DD-r²SCAN": -197, "r²SCAN": -186}}, "meV_per_%_of_strain_under_uniaxial_stress": {"[1 0 0]": {"HSE06": -75, "DD-r²SCAN": -76, "r²SCAN": -72}}}}, {"charge": -2, "net_spin_μB": 0, "structure_in_HSE06": {"point_group_within_0.1_Å": "1", "in_words": "One Sc has 6 O at 2.00 to 2.22 Å and 1 O at 2.37 Å, and lies on a site of Hf, which in the perfect crystal has 7 neighbours at a mean 2.15 Å. One La has 7 O at 2.22 to 2.47 Å and 1 O at 2.89 Å, and lies 0.17 Å from a site of Zr, which in the perfect crystal has 7 neighbours at a mean 2.16 Å. The host's other largest moves are O by 0.32 Å.", "nearest_atoms_Å": ["Sc 0.12 -1.29 1.26", "La -0.12 1.29 -1.26", "O -0.86 0.38 0.78", "O -1.31 -2.27 2.46", "O 0.64 -0.31 3.11", "O 1.78 -0.18 0.34", "O 0.73 -0.52 -2.22", "O 1.36 -2.67 2.48", "O 1.20 -2.68 -0.08", "O 1.28 2.55 0.04", "O -1.51 -2.31 -0.12", "O -2.11 0.31 -2.16", "O -1.37 2.86 -2.67", "O 1.48 2.53 -2.67", "O -1.53 2.84 0.03"]}, "Bader_charges_and_volumes_in_HSE06": "Sc +2.17 e and 8.2 Å³; La +2.18 e and 16.0 Å³", "elastic_dipole_eV": {"HSE06": [13.3, 24.6, 22.5, 3.3, -1.3, 0.2], "DD-r²SCAN": [14.5, 25.7, 23.3, 3.3, -1.6, 0.0], "r²SCAN": [13.4, 24.2, 22.3, 3.1, -1.5, 0.0]}, "relaxation_volume_Å3": {"HSE06": 14.6, "DD-r²SCAN": 14.7, "r²SCAN": 14.7}, "relaxation_volume_with_the_Fermi_level_at_the_conduction_band_Å3": {"HSE06": 11.1, "DD-r²SCAN": 10.4, "r²SCAN": 10.5}, "slopes_of_the_formation_energy": {"meV_per_%_of_biaxial_strain": {"(0 0 1)": {"HSE06": -247, "DD-r²SCAN": -262, "r²SCAN": -242}}, "meV_per_%_of_strain_under_uniaxial_stress": {"[1 0 0]": {"HSE06": -25, "DD-r²SCAN": -26, "r²SCAN": -22}}}}], "levels": [{"transition": "(0/-2)", "notes": ["These charges' lowest forms are different centres, on unlike sites, along unlike axes or with their parts exchanged. So this level and its shifts hold only if the defect can move from one to the other."], "above_the_valence_band_eV": {"HSE06": 1.29, "DD-r²SCAN": 1.58, "r²SCAN": 0.47}, "growth_of_its_distance_from_the_valence_band_meV_per_GPa": {"HSE06": 5, "DD-r²SCAN": 6, "r²SCAN": 5}, "growth_of_its_distance_from_the_conduction_band_meV_per_GPa": {"HSE06": 6, "DD-r²SCAN": 8, "r²SCAN": 8}}], "agreement_of_the_methods": "Each of the defect's volumes and slopes has 3 methods. Of the 9 that aren't close to zero, they agree on every sign, and their range is a median 6% of the largest size. They agree on the order of the charges' volumes.", "series_in_HSE06": {"hydrostatic_pressure": {"volume_change_%": [-1.5, 0.0, 1.5], "pressure_GPa": [3.38, 0.0, -3.06], "band_gap_eV": [5.668, 5.627, 5.598], "charge_0": {"change_in_formation_energy_meV": [267, 0, -262], "mean_distance_from_La_to_its_7_nearest_O_Å": [2.403, 2.415, 2.428], "mean_distance_from_Sc_to_its_6_nearest_O_Å": [2.111, 2.121, 2.131]}, "charge_-2": {"change_in_formation_energy_meV": [304, 0, -288], "mean_distance_from_Sc_to_its_6_nearest_O_Å": [2.14, 2.147, 2.153], "mean_distance_from_La_to_its_7_nearest_O_Å": [2.365, 2.377, 2.39]}, "(0/-2)_between_different_centres_above_the_valence_band_eV": [1.307, 1.288, 1.275]}, "biaxial_strain_on_(0 0 1)": {"strain_%": [-2.0, -1.0, 0.0, 1.0, 2.0], "stress_GPa": [-10.21, -4.89, 0.0, 4.36, 8.01], "volume_change_per_unit_strain": 1.42, "band_gap_eV": [5.648, 5.638, 5.627, 5.625, 5.643], "rise_of_the_valence_top_beyond_its_mean_slope_meV": [0, -1, 0, -4, -19], "charge_0": {"change_in_formation_energy_meV": [375, 189, 0, -186, -356], "mean_distance_from_La_to_its_7_nearest_O_Å": [2.393, 2.404, 2.415, 2.426, 2.436], "mean_distance_from_Sc_to_its_6_nearest_O_Å": [2.098, 2.11, 2.121, 2.133, 2.144]}, "charge_-2": {"change_in_formation_energy_meV": [481, 248, 0, -242, -455], "mean_distance_from_Sc_to_its_6_nearest_O_Å": [2.134, 2.141, 2.147, 2.152, 2.156], "mean_distance_from_La_to_its_7_nearest_O_Å": [2.358, 2.367, 2.377, 2.389, 2.401]}, "(0/-2)_between_different_centres_above_the_valence_band_eV": [1.341, 1.318, 1.288, 1.26, 1.239]}, "uniaxial_stress_along_[1 0 0]": {"strain_%": [-1.0, 0.0, 1.0], "stress_GPa": [-3.24, 0.0, 2.98], "volume_change_per_unit_strain": 0.55, "band_gap_eV": [5.607, 5.627, 5.648], "charge_0": {"change_in_formation_energy_meV": [75, 0, -73], "mean_distance_from_La_to_its_7_nearest_O_Å": [2.415, 2.415, 2.416], "mean_distance_from_Sc_to_its_6_nearest_O_Å": [2.117, 2.121, 2.126]}, "charge_-2": {"change_in_formation_energy_meV": [25, 0, -26], "mean_distance_from_Sc_to_its_6_nearest_O_Å": [2.146, 2.147, 2.147], "mean_distance_from_La_to_its_7_nearest_O_Å": [2.374, 2.377, 2.381]}, "(0/-2)_between_different_centres_above_the_valence_band_eV": [1.264, 1.288, 1.312]}}, "run_times": ["HSE06 relaxation and search for lower states of the perfect supercell, in the DFT code (144 atoms): 38 s on one H100.", "HSE06 relaxation and search for lower states, in the DFT code, 2 runs (144 atoms): 40 to 48 s each on one H100.", "HSE06 relaxations and searches for lower states under strain of the perfect supercell, in the DFT code, 2 runs (144 atoms): 71 to 140 s each on one H200.", "HSE06 relaxations and searches for lower states under strain of the perfect supercell, in the DFT code (144 atoms): 72 s on one H100.", "HSE06 relaxations and searches for lower states under strain, in the DFT code, 2 runs (144 atoms): 283 s each on one H100.", "DD-r²SCAN relaxation and search for lower states of the perfect supercell, in the DFT code (144 atoms): 51 s on one H100.", "DD-r²SCAN relaxation and search for lower states, in the DFT code, 2 runs (144 atoms): 49 to 68 s each on one H100.", "r²SCAN relaxation and search for lower states of the perfect supercell, in the DFT code (144 atoms): 185 s on 8 vCPUs (AMD EPYC).", "r²SCAN relaxation and search for lower states, in the DFT code, 2 runs (144 atoms): 368 to 382 s each on 8 vCPUs (AMD EPYC 9755)."]}